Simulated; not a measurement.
{"step": "SiH2I2* → SiHI2* + H*", "face": "tetragonal MoSi₂(112)", "method": "r²SCAN+rVV10 single points in two plane-wave PAW programs, our DFT code and VASP 6.6.1 (at 600 eV, mostly on its GW or hard potentials, with real-space projectors and from a rough start in RPBE), on a saddle and the minima on its two sides, as rev-vdW-DF2 made them from a learned potential's path. They share the slab of 84 atoms, the k-mesh and the smearing. Both values are without spin, so that they can be compared. rev-vdW-DF2 found no moment at the saddle, though r²SCAN may have a lower, magnetic state. The minima needn't be the lowest states of the reactants and products, and a star marks what is adsorbed. This tests the programs, and says nothing of the functional's own error.", "bonded": {"before": "no bond to the slab", "top": "I to 1 Si", "after": "I to 1 Si (×2); Si to 1 Si; H to 1 Si"}, "top_above_the_minimum_before_it_eV": {"our DFT code": 0.207, "VASP": 0.211, "difference": "0.004 eV, 1.9% of their mean size"}, "top_above_the_minimum_after_it_eV": {"our DFT code": 1.117, "VASP": 1.115, "difference": "0.002 eV, 0.2% of their mean size"}, "run_times": ["r²SCAN+rVV10 single point on a slab in our DFT code, with a search for lower electronic states, 3 runs (89 atoms): 106 to 133 s each on 16 vCPUs (AMD EPYC)."]}